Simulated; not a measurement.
{"property": "migration barrier, by several methods", "host": "SiGe", "host_structure": "ordered zinc-blende", "defect": "interstitial Br", "charge": -1, "unpaired_electrons": 0, "definition": "The highest point of the lowest path that was found on which the guest can travel without end in at least one direction, counted from the defect's lowest form (a form is a relaxed local minimum), at a fixed charge and spin. As for diffusion in equilibrium, the path needn't pass through that form, though a guest that starts there has to get out of it first. The guest may take a host atom's site while that atom stays beside it (within 3.3 Å for the lowest form, unless the path has a lower one, and about 4.7 Å on the way, or 0.3 Å more in the larger cell). It leaves out the energy to form the defect, and any trapping at others. That path is r²SCAN's, for travel in all three dimensions. A rough first look in r²SCAN tried the charges +1 and −1. This one was taken as the usual ion. It needn't be the stable one at a given Fermi level.", "in_every_method": "The structures are r²SCAN's, in fixed supercells on the host's r²SCAN lattice, and the other methods' values are at those. A method shares the doubts of those that it builds on. There is no zero-point, thermal or spin–orbit term, and the two functionals have no added dispersion term. The values are for supercells with no spin polarisation, and a state with opposite moments on two parts of the defect can be lower. A charged cell has a uniform background, and no correction, which would nearly cancel in a barrier.", "check_against_measurements": "The measured barriers were of guests and vacancies, mostly in silicon, all under 2.1 eV, and none of a halogen. RPA+ and CCSD(T) came no nearer than r²SCAN. The search can miss a lower form or path, which no later method would mend, and a measured barrier can include trapping or be along a harder direction.", "methods": [{"method": "r²SCAN", "program": "dft", "how": "Plane-wave PAW DFT, on the host's r²SCAN lattice, with the supercell fixed and all atoms free. Forms were relaxed from many starts and joined by climbing-image elastic bands, in r²SCAN at 420 eV, in 64 sites with 2×2×2 k-points. The search then went on from its low forms and hops in 216 sites with one mean-value k-point. In all it took 102 relaxations and 102 bands in r²SCAN. r²SCAN's barrier is from single points on the deciding structures, at 520 eV with 2×2×2 k-points. Those runs were made earlier, and aren't among the times below.", "known_error": "It missed 20 measured barriers in covalent semiconductors by 0.11 eV on average (at worst 0.75 too low).", "barrier_eV": 1.33}, {"method": "HSE06", "program": "dft", "how": "r²SCAN's value, plus the change from r²SCAN to HSE06 in self-consistent single points, in 64 sites at 520 eV with 2×2×2 k-points.", "known_error": "It missed 20 measured barriers in covalent semiconductors by 0.14 eV on average (at worst 0.76 too low).", "barrier_eV": 1.4}, {"method": "RPA+ on r²SCAN's orbitals", "program": "dft", "how": "r²SCAN's value, plus the change from r²SCAN to exact exchange with random-phase correlation and a local short-range correction, evaluated once on r²SCAN's orbitals. That is for the whole cell of 64 sites at 500 eV, without the cores' correlation, at the one k-point (½, ½, 0).", "known_error": "It missed 19 measured barriers in covalent semiconductors by 0.11 eV on average (at worst 0.78 too low). Another k-point moved its change by up to 0.24 eV in a test with a small gap, and by 0.03 or less in four others.", "doubts": ["Some of these results are doubtful; see the notes after them."], "barrier_eV": 1.3, "each_run_with_its_scf": ["17.9 minutes on 32 vCPUs, with 18 GiB", "16.5 minutes on 32 vCPUs, with 18 GiB"], "notes_on_the_results": {"doubts": ["r²SCAN's gap at that k-point is only 0.33 eV in one structure, and the RPA is unsure at small gaps."]}}, {"method": "RPA+ on HSE06's orbitals", "program": "dft", "how": "HSE06's value, plus the change from HSE06 to exact exchange with random-phase correlation and a local short-range correction, evaluated once on HSE06's orbitals. That is for the whole cell of 64 sites at 500 eV, without the cores' correlation, at the one k-point (½, ½, 0).", "known_error": "It missed 20 measured barriers in covalent semiconductors by 0.11 eV on average (at worst 0.77 too low). Other k-points moved its change by up to 0.05 eV in five hops in Si and Ge.", "doubts": ["Some of these results are doubtful; see the notes after them."], "barrier_eV": 1.32, "each_run_with_its_scf": ["23.7 minutes on 32 vCPUs, with 24 GiB", "21.0 minutes on 32 vCPUs, with 24 GiB"], "notes_on_the_results": {"doubts": ["The program warned of gap_may_close, as given below."]}}, {"method": "CCSD(T) embedded in RPA+", "program": "dft", "how": "The value in RPA+ on HSE06's orbitals, plus the change when coupled cluster with singles, doubles and perturbative triples replaces it for 80 electrons on and around 1 Br, 1 Si and 4 Ge, in the same cell and at the same k-point. It keeps about 8 to 11 virtual natural orbitals for each occupied one, with an MP2 correction for more. The rest of the crystal stays in RPA+.", "known_error": "It missed 20 measured barriers in covalent semiconductors by 0.11 eV on average (at worst 0.73 too low). A larger region or more virtual orbitals moved it by up to 0.03 eV in five simple closed-shell hops.", "doubts": ["Some of these results are doubtful; see the notes after them."], "barrier_eV": 1.32, "each_run_with_its_scf_and_rpa": ["84.3 minutes on 60 vCPUs, with 52 GiB", "91.6 minutes on 60 vCPUs, with 51 GiB"], "notes_on_the_results": {"doubts": ["The program warned of gap_may_close, as given below."]}}], "warnings_in_those_runs": {"gap_may_close": "In an SCF for embedding: The band gap may be spurious or overestimated because this calculation uses exact exchange with too few k-points.", "correlation_precision": "With these settings, the correlated method runs partly below double precision."}, "structures": {"about": "r²SCAN's places in the smaller cell, in Å, of the atoms near the change, at the minimum and then at the saddle, where like atoms are paired by nearness. The saddle needn't lie beside the minimum, so the arrows needn't show a single hop, and an atom's periodic image may be nearer to the guest than the place that is shown. A star marks CCSD(T)'s region.", "unit_cell_ang": [[5.545, 0.0, 0.0], [0.0, 5.545, 0.0], [0.0, 0.0, 5.545]], "supercell_ang": [[0.0, 0.0, 11.09], [11.09, 0.0, 0.0], [0.0, 11.09, 0.0]], "atoms": ["Br* 0.00 0.00 0.00 → -0.22 -0.31 -0.38", "Si* 0.77 -1.47 1.93 → -0.15 -0.52 1.85", "Ge* -1.41 -2.11 2.57 → -1.45 -2.23 2.68", "Ge* 1.54 0.67 2.71 → 1.56 0.78 2.69", "Ge* -1.91 1.23 -0.72 → -2.00 1.34 -0.91", "Ge* 1.65 -2.32 -0.20 → 1.58 -2.24 -0.08", "Si 0.07 -3.43 3.90 → 0.06 -3.51 3.95", "Si -0.02 2.26 -1.80 → 0.00 2.28 -1.85", "Si -2.88 -0.69 -1.70 → -2.93 -0.67 -1.82", "Si 2.89 -0.72 4.03 → 2.85 -0.73 3.96", "Si 2.97 -3.63 1.22 → 2.94 -3.60 1.25", "Ge 1.41 0.70 -2.99 → 1.44 0.68 -2.99", "Si 2.81 -0.73 -1.60 → 2.80 -0.76 -1.57"]}, "run_times": ["r²SCAN single point, in the DFT code, 2 runs (65 atoms): 22 to 23 s each on 16 vCPUs (AMD EPYC).", "HSE06 single point, in the DFT code, 2 runs (65 atoms): 143 to 155 s each on 16 vCPUs (AMD EPYC).", "RPA+ single point on r²SCAN's orbitals, in the DFT code, 2 runs (65 atoms): 989 to 1,077 s each on 32 vCPUs (AMD EPYC).", "RPA+ single point on HSE06's orbitals, in the DFT code, 2 runs (65 atoms): 1,260 to 1,423 s each on 32 vCPUs (AMD EPYC).", "CCSD(T) within RPA+ single point on HSE06's orbitals, in the DFT code, with no result, 2 runs (65 atoms): 2,060 to 2,433 s each on 32 vCPUs (AMD EPYC).", "CCSD(T) within RPA+ single point on HSE06's orbitals, in the DFT code, 2 runs (65 atoms): 5,057 to 5,499 s each on 60 vCPUs (Intel Xeon)."]}